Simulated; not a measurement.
{"material": "Pnnm Ti₂Se(100) on Fm-3m KI(100)", "family": "metals on semiconductors and insulators", "design": {"substrate": "KI", "film": "Ti2Se", "fit": 1}, "method": "One abrupt interface between two stoichiometric slabs in vacuum, at 0 K, with the film strained to the substrate. Indices are on the axes of each space group's standard setting. Each crystal was relaxed beforehand in r²SCAN+rVV10 in VASP. The learned potential PET-MAD ranked its faces and endings, and with D3 chose the arrangement, and but for magnetic metals and some other magnets set the film's thinning and inner displacements and each slab's far face, which DFT holds as they are. r²SCAN+rVV10 in our DFT code (PAW, 480 eV, dipole correction) relaxed up to 6 Å on each side of the interface, and the same atoms of each slab alone, for up to three pairs of endings. The values are those of the pair with the highest work of separation less the cost of its two cuts, which is the potential's less what the bare slabs gain in DFT. Band edges are those of the unstrained bulk crystals in HSE06, plus any spin–orbit shift from r²SCAN in VASP, lined up by the atoms' potentials in each slab's middle, and followed to the interface along any field there.", "check_against_measurements": {"summary": "The barriers were compared with published measurements on 249 pairs, whatever face was measured and with a pair's two barriers related by its measured gap, and were 0.45 eV off for electrons and 0.53 for holes (root mean square), with the largest misses on wide gaps. Their differences between two substrates under one metal beat predicting none, though for electrons only narrowly without the gaps of over 5 eV, but those between two metals on one substrate didn't: they were 0.44 eV off against 0.38, though 70% of those measured at 0.2 eV or more had the right sign. The works were compared with those of 62 pairs, mostly from liquid drops on ceramics or glass and then raised by 28% (the median by which the solid metals' calculated surface energies exceed their liquids' measured surface tensions), and were 0.76 J/m² too high on average, most of all on nitrides, SiC and diamond, and their differences were worse than predicting none (1.04 against 0.54 J/m²). The dipole is unchecked. Where two metals' barriers were calculated to differ by 0.65 eV or more, the measured difference was typically a third of that, so a ranking of metals is the calculation's, and may not hold in real contacts. The 25 electron barriers that were calculated at 0.6 eV or less, with 1.5 eV or more for holes, were 0.5 eV too low on average. About a fifth of the library was added after this comparison: most of its magnets, ordered alloys and semimetals, every crystal of over 24 atoms, and those with Pr, Nd or a noble gas. Eleven electron barriers with those metals, seven of them Cr's, were then 0.77 eV off, or 0.43 without Cr on BN, which was 2.2 eV too low. Three more were stopped unfinished.", "properties": {"electron barrier": {"bar": "missed, with an error in a change of substrate of 0.63 eV, against a bar of 0.40 and 1.31 for predicting no change", "least_change_taken_as_resolved": "0.65 eV"}, "hole barrier": {"bar": "missed, with an error in a change of substrate of 0.80 eV, against a bar of 0.40 and 1.71 for predicting no change", "least_change_taken_as_resolved": "0.8 eV"}}, "failed": {"a barrier's change between two metals on one substrate": "an error of 0.44 eV, against a bar of 0.40 and 0.38 for predicting no change", "work of separation": "an error in a change of 1.04 J/m², against a bar of 0.45 and 0.54 for predicting no change"}}, "known_limit": "Against measurements of liquid metals on crystals with a gap, this method's works of separation did worse than predicting no change. They are those of ideal, clean faces, and can be many times the measured ones, above all on diamond, SiC and nitrides. Our DFT code often warns that a k-mesh, which is shifted off Γ, lacks the crystal's symmetry. For 107 bulk crystals with that warning, the HSE06 gaps were within 0.1 eV of VASP's. Its effect on the slabs is untested.", "warnings": ["Only those faces of Ti₂Se that have small cells were tried, so it may have one of lower energy.", "Nothing tests how far the two crystals would react in time, or whether this interface could be grown. Other faces, endings or oxygen contents can give very different values."], "caution": "Some of these results are doubtful; see the notes after them.", "substrate": {"formula": "KI", "space_group": "Fm-3m", "lattice_lengths_A": [7.013, 7.013, 7.013], "face": "(100)", "cells_in_the_ending": 1, "outer_planes_before_relaxing": "KI, KI at 3.5 Å", "on_the_relaxed_bare_face": "each element's outermost atom lies at a depth of 0.0 Å for I and 0.1 Å for K", "hse06_gap_eV": 4.71, "r2scan_rvv10_gap_without_spin_orbit_coupling_eV": 4.57, "spin_orbit_coupling_included": true, "bare_ionisation_energy_eV": 5.9, "bare_electron_affinity_eV": 1.19}, "film": {"formula": "Ti2Se", "space_group": "Pnnm", "lattice_lengths_A": [11.706, 14.487, 3.431], "face": "(100)", "cells_in_the_ending": 1, "outer_planes_before_relaxing": "TiSe, Ti at 0.5 Å, Ti₂ at 1.0 Å, TiSe at 1.3 Å", "on_the_relaxed_bare_face": "each element's outermost atom lies at a depth of 0.0 Å for Se and 0.4 Å for Ti", "note": "The lattice lengths are the unstrained crystal's, and the bare levels the strained film's.", "bare_work_function_eV": 3.86}, "fit": "2 cells of Ti₂Se(100) on 4 of KI(100), with [001] along [001], in 98.4 Å² and 120 atoms; the film is strained by +2.2% and −3.2% in the plane and +0.5% along its normal", "values": {"electron_barrier_eV": 0.67, "hole_barrier_eV": 4.04, "work_of_separation_J_per_m2": 0.52, "shortest_distance_across_A": 2.86, "interface_dipole_eV": 2.01}, "standard_errors": {}, "definitions": {"electron_barrier_eV": "The substrate's conduction edge less the Fermi level.", "hole_barrier_eV": "The Fermi level less the substrate's valence edge.", "work_of_separation_J_per_m2": "The energy to part the interface into two relaxed slabs, with the film still strained.", "shortest_distance_across_A": "The shortest distance between an atom of the substrate and one of the film.", "interface_dipole_eV": "How far joining raises the film's levels against the substrate's, from where a common vacuum level puts them."}, "search": ["the learned potential PET-MAD, with D3's dispersion, relaxed 30 placings of 3 pairs of endings, and has a work of separation of 0.60 J/m² for this one", "KI ends, before relaxing and in one cell of its face, in KI, KI at 3.5 Å", "Ti₂Se ends, before relaxing and in one cell of its face, in TiSe, Ti at 0.5 Å, Ti₂ at 1.0 Å, TiSe at 1.3 Å"], "other_endings": ["in the same DFT with Ti₂Se ending in Se₂, TiSe at 0.8 Å, Ti at 1.3 Å, Ti₂ at 1.8 Å, which ranks 0.21 J/m² behind: electron barrier 2.02 eV, hole barrier 2.69 eV, dipole +1.01 eV and work of separation 0.30 J/m², with a bare work function of 4.22 eV for Ti₂Se and Ti–I nearest across (its joined cell's furthest atom, of I, moved 1.94 Å; less sure, for a rearranged joined cell)"], "bonding": "shortest distance across 2.86 Å (Ti–I, the film's atom first); contacts within 1.17 times their covalent radii and 0.7 Å of both atoms' shortest: Ti–I 6.1 per nm² at 2.86–3.12 Å, Se–K 4.1 per nm² at 3.27–3.74 Å, Ti–K 3.0 per nm² at 3.50–3.70 Å", "structure": {"cell_A": [[4.959, 4.959, 0.0], [-9.918, 9.918, 0.0], [0.0, 0.0, 44.8]], "symbols": "K I K I K I K I K I K I K I K I K I K I K I K I K I K I K I K I K I K I K I K I K I K I K I K I Se Se Ti Se Ti Ti Ti Ti Se Ti Ti Se Ti Ti Ti Ti Se Ti Se Se Ti Se Ti Ti Ti Ti Se Ti Ti Se Ti Ti Ti Ti Se Ti Se Se Ti Se Ti Ti Ti Ti Se Ti Ti Se Ti Ti Ti Ti Se Ti Se Se Ti Se Ti Ti Ti Ti Se Ti Ti Se Ti Ti Ti Ti Se Ti", "substrate_atoms": 48, "positions_from_the_learned_potential_A": [[-2.48, 7.44, 6.78], [-4.96, 4.96, 6.74], [-4.95, 4.97, 10.25], [-2.48, 7.44, 10.26], [-2.48, 7.44, 13.76], [0.0, 9.92, 13.76], [-4.96, 4.96, 17.27], [-2.48, 7.44, 17.27], [-2.51, 7.43, 20.57], [0.05, 9.83, 20.8], [0.32, 9.56, 24.25], [-2.61, 7.53, 23.82], [-7.44, 7.44, 6.78], [-4.96, 9.92, 6.74], [-4.95, 9.93, 10.25], [-2.48, 12.4, 10.26], [-2.48, 12.4, 13.76], [-4.96, 9.92, 13.76], [-4.96, 9.92, 17.27], [-2.48, 12.4, 17.27], [-2.4, 12.29, 20.62], [-5.03, 9.97, 21.09], [-4.87, 9.79, 24.74], [-1.82, 11.69, 26.11], [-7.44, 12.4, 6.78], [-9.92, 9.92, 6.74], [-9.91, 9.93, 10.25], [2.48, 2.48, 10.26], [2.48, 2.48, 13.76], [0.0, 0.0, 13.76], [0.0, 0.0, 17.27], [2.48, 2.48, 17.27], [2.45, 2.48, 20.77], [-4.9, 14.78, 20.91], [-4.54, 14.43, 24.27], [2.42, 2.5, 24.49], [-2.48, 2.48, 6.78], [0.0, 4.96, 6.74], [0.01, 4.97, 10.25], [2.48, 7.44, 10.26], [-2.48, 2.48, 13.76], [0.0, 4.96, 13.76], [0.0, 4.96, 17.27], [-2.48, 2.48, 17.27], [2.53, 7.36, 20.74], [0.01, 4.93, 20.93], [-0.21, 5.14, 24.39], [2.91, 6.98, 24.74], [-1.99, 11.87, 38.06], [1.85, 5.56, 37.72], [-2.12, 9.53, 37.08], [-4.34, 14.23, 37.38], [-4.28, 11.68, 36.72], [0.25, 7.16, 36.32], [3.37, 4.04, 36.07], [2.97, 6.92, 35.99], [0.18, 9.7, 36.03], [-1.71, 11.59, 35.39], [-3.83, 13.71, 34.78], [4.27, 5.61, 34.27], [1.44, 8.44, 34.1], [-1.4, 8.8, 34.07], [1.72, 5.69, 33.73], [-3.78, 11.18, 33.39], [-1.23, 11.11, 32.91], [-5.99, 13.4, 32.89], [0.12, 7.28, 32.26], [-3.58, 13.46, 32.1], [0.2, 9.69, 31.45], [2.49, 4.9, 31.44], [2.43, 7.46, 31.04], [-1.98, 11.87, 30.51], [4.79, 5.09, 30.24], [-4.74, 12.16, 30.22], [-1.92, 9.33, 30.04], [-0.07, 7.51, 29.62], [2.07, 5.38, 28.99], [-6.03, 13.48, 28.29], [-3.29, 10.51, 28.24], [-0.23, 10.12, 28.28], [-3.46, 13.35, 28.05], [2.04, 7.85, 27.76], [-0.45, 7.83, 27.0], [3.99, 5.89, 27.2], [-4.46, 9.39, 38.06], [-0.63, 3.08, 37.72], [-4.6, 7.05, 37.08], [-6.82, 11.75, 37.38], [-6.75, 9.2, 36.72], [-2.23, 4.68, 36.32], [0.89, 1.56, 36.07], [0.49, 4.44, 35.99], [-2.3, 7.22, 36.03], [-4.19, 9.11, 35.39], [-6.31, 11.23, 34.78], [1.79, 3.13, 34.27], [-1.04, 5.96, 34.1], [-3.88, 6.32, 34.07], [-0.76, 3.21, 33.73], [-6.26, 8.7, 33.39], [-3.71, 8.63, 32.91], [-8.47, 10.92, 32.89], [-2.35, 4.8, 32.26], [-6.06, 10.98, 32.09], [-2.28, 7.21, 31.45], [0.02, 2.43, 31.44], [-0.06, 4.98, 31.0], [-4.46, 9.39, 30.55], [2.31, 2.61, 30.22], [-7.24, 9.67, 30.22], [-4.4, 6.85, 30.04], [-2.58, 4.99, 29.62], [-0.45, 2.85, 28.99], [-8.55, 10.96, 28.29], [-5.59, 8.21, 28.24], [-2.7, 7.64, 28.3], [-5.98, 10.9, 28.12], [-0.43, 5.36, 27.94], [-2.9, 5.38, 27.0], [1.57, 3.35, 27.24]], "relaxed_positions_A": [[-2.48, 7.44, 6.78], [-4.96, 4.96, 6.74], [-4.95, 4.97, 10.25], [-2.48, 7.44, 10.26], [-2.48, 7.44, 13.76], [0.0, 9.92, 13.76], [-4.96, 4.96, 17.27], [-2.48, 7.44, 17.27], [-2.46, 7.4, 20.58], [0.09, 9.8, 20.72], [0.35, 9.53, 24.26], [-2.57, 7.49, 23.78], [-7.44, 7.44, 6.78], [-4.96, 9.92, 6.74], [-4.95, 9.93, 10.25], [-2.48, 12.4, 10.26], [-2.48, 12.4, 13.76], [-4.96, 9.92, 13.76], [-4.96, 9.92, 17.27], [-2.48, 12.4, 17.27], [-2.36, 12.26, 20.7], [-4.98, 9.92, 20.89], [-4.84, 9.77, 24.74], [-1.78, 11.66, 26.07], [-7.44, 12.4, 6.78], [-9.92, 9.92, 6.74], [-9.91, 9.93, 10.25], [2.48, 2.48, 10.26], [2.48, 2.48, 13.76], [0.0, 0.0, 13.76], [0.0, 0.0, 17.27], [2.48, 2.48, 17.27], [2.48, 2.46, 20.91], [-4.82, 14.72, 20.87], [-4.45, 14.35, 24.43], [2.46, 2.47, 24.52], [-2.48, 2.48, 6.78], [0.0, 4.96, 6.74], [0.01, 4.97, 10.25], [2.48, 7.44, 10.26], [-2.48, 2.48, 13.76], [0.0, 4.96, 13.76], [0.0, 4.96, 17.27], [-2.48, 2.48, 17.27], [2.59, 7.3, 20.89], [0.03, 4.9, 20.81], [-0.16, 5.09, 24.44], [2.96, 6.92, 24.55], [-2.03, 11.91, 38.09], [1.8, 5.6, 37.75], [-2.17, 9.57, 37.1], [-4.39, 14.27, 37.41], [-4.32, 11.72, 36.75], [0.2, 7.2, 36.35], [3.33, 4.08, 36.1], [2.92, 6.96, 36.01], [0.13, 9.75, 36.05], [-1.75, 11.63, 35.42], [-3.87, 13.75, 34.8], [4.23, 5.66, 34.29], [1.4, 8.48, 34.12], [-1.45, 8.85, 34.1], [1.67, 5.73, 33.75], [-3.82, 11.22, 33.42], [-1.27, 11.15, 32.93], [-6.04, 13.44, 32.92], [0.06, 7.34, 32.27], [-3.63, 13.51, 32.11], [0.14, 9.74, 31.43], [2.45, 4.95, 31.46], [2.39, 7.49, 31.03], [-2.03, 11.91, 30.48], [4.75, 5.14, 30.28], [-4.77, 12.19, 30.21], [-1.95, 9.36, 30.0], [-0.1, 7.52, 29.62], [2.01, 5.4, 28.99], [-6.05, 13.52, 28.33], [-3.34, 10.53, 28.18], [-0.28, 10.16, 28.2], [-3.46, 13.34, 28.09], [2.0, 7.88, 27.81], [-0.47, 7.84, 26.94], [3.95, 5.94, 27.22], [-4.51, 9.43, 38.09], [-0.68, 3.12, 37.75], [-4.65, 7.09, 37.1], [-6.87, 11.79, 37.41], [-6.8, 9.25, 36.75], [-2.28, 4.72, 36.35], [0.85, 1.6, 36.1], [0.45, 4.48, 36.01], [-2.35, 7.27, 36.05], [-4.23, 9.16, 35.42], [-6.35, 11.28, 34.8], [1.75, 3.18, 34.29], [-1.08, 6.0, 34.12], [-3.93, 6.37, 34.1], [-0.81, 3.25, 33.75], [-6.3, 8.74, 33.42], [-3.75, 8.67, 32.93], [-8.52, 10.96, 32.92], [-2.42, 4.86, 32.27], [-6.11, 11.03, 32.09], [-2.34, 7.26, 31.44], [-0.03, 2.47, 31.46], [-0.09, 5.01, 31.01], [-4.51, 9.43, 30.52], [2.26, 2.66, 30.25], [-7.27, 9.7, 30.21], [-4.44, 6.87, 30.0], [-2.6, 5.02, 29.62], [-0.48, 2.91, 29.0], [-8.59, 10.98, 28.33], [-5.61, 8.26, 28.18], [-2.74, 7.66, 28.25], [-6.0, 10.92, 28.06], [-0.49, 5.41, 27.91], [-2.92, 5.39, 26.94], [1.56, 3.36, 27.3]], "largest_force_eV_per_A": 0.045}, "notes_on_the_results": {"warnings": ["The joined cell has rearranged, moving an atom of I in KI by 2.1 Å, and another search could end elsewhere."]}, "run_times": ["structure search with the learned potential PET-MAD and D3 (120 atoms): 228 s on 16 vCPUs (AMD EPYC).", "r²SCAN+rVV10 potentials and edges of a bulk crystal in our DFT code (2 atoms): 4 s on 16 vCPUs (AMD EPYC).", "HSE06 band edges of a bulk crystal in our DFT code (2 atoms): 7 s on 16 vCPUs (AMD EPYC).", "r²SCAN+rVV10 relaxation of a slab in our DFT code, 5 runs (48 to 120 atoms): 41 to 498 s each on 16 vCPUs (AMD EPYC).", "r²SCAN+rVV10 single point of a slab in our DFT code, 5 runs (48 to 120 atoms): 39 to 478 s each on 16 vCPUs (AMD EPYC, Intel Xeon)."]}